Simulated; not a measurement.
{"property": "segregation of a dopant, solute or vacancy to a planar fault", "host": "GaN", "host_structure": "wurtzite", "fault": "extrinsic stacking fault on (0 0 0 1)", "guest": "Te on a site of N, at a charge of +1", "series": ["Guests on sites of N at the extrinsic stacking fault on (0 0 0 1) in wurtzite GaN"], "definition": "A segregation energy is that of the cell with the guest at a site, less that with it at the reference, 13.9 Å from the fault's middle. A negative one means that the fault binds the guest. The cell has a uniform background of opposite charge, and no free carriers. The record is for this charge alone, which needn't be the stable one. The fault is polar: in r²SCAN an electron's potential energy steps by −0.287 eV across it, as the height rises towards the cation face. So a positive guest lies 0.287 eV higher anywhere above the fault, until free carriers screen the step. Its energies are shifted to count from the crystal on the other side, with the repeated cell's own field taken out. Every method takes r²SCAN's step, so they agree more than they otherwise would.", "method": "r²SCAN, with plane waves and PAW, in a fixed periodic cell of 264 sites, in which the faults lie 29 Å apart and the guest 11.0 Å from its images. The learned potential PET-MAD, which knows no charge, relaxed 24 starts, with the guest or its neighbours pushed off each site. r²SCAN relaxed every atom, from each ideal site, shaken and without symmetry. The plane waves faded out smoothly about a cutoff of 510 eV, with Gaussian smearing of 0.01 eV, and energies are taken to zero width. The k-mesh was 2×2×1, shifted off Γ. The DFT code's search for lower electronic states ran on each final structure, and included magnetic ones. HSE06 and PBEsol repeated the main sites as single points on r²SCAN's structures, at 480 and 480 eV. The structures were scaled by 1.000 for PBEsol, which brings the pure host to that functional's own volume. There is no spin–orbit coupling, and no vibration or temperature. Neighbours are listed out to 2.37 Å, or to 1.22 times the nearest one's distance if that is more.", "known_errors": "No segregation energy has been checked against a measurement. Wider or longer cells moved ten guests' energies by 0.003 eV (3%) on average, and at most by 0.019. A search with about three times the starts, and harder shakes, changed one of 32 cases drawn at random by over 0.01 eV: an interstitial H, by 0.08. None of those guests had a lone pair.", "segregation_energy_on_the_site_nearest_the_fault's_middle_eV": {"r2SCAN": 0.133, "HSE06": 0.118, "PBEsol": 0.155}, "agreement": "The methods agree on the sign. They span 0.037, or 27% of their mean size.", "lowest_site_near_the_fault": {"height_ang": -4.21, "segregation_energy_eV": {"r2SCAN": -0.048, "HSE06": -0.063, "PBEsol": -0.027}}, "sites": [{"height_ang": 0.98, "segregation_energy_eV": {"r2SCAN": 0.133, "HSE06": 0.118, "PBEsol": 0.155}, "r2SCAN": {"without_the_guest": {"stacking": "cubic", "neighbours_ang": "3 Ga at 1.947, 1 Ga at 1.953", "bader_charge_e": -1.66}, "neighbours_ang": "3 Ga at 2.419, 1 Ga at 2.434", "move_off_the_site_ang": 0.03, "bader_charge_e": -0.65, "gap_on_a_mesh_that_misses_the_band_edges_eV": 2.63}}, {"height_ang": -1.62, "segregation_energy_eV": {"r2SCAN": -0.031, "HSE06": -0.061, "PBEsol": 0.0}, "r2SCAN": {"without_the_guest": {"stacking": "cubic", "neighbours_ang": "3 Ga at 1.947, 1 Ga at 1.954", "bader_charge_e": -1.66}, "neighbours_ang": "3 Ga at 2.420, 1 Ga at 2.457", "move_off_the_site_ang": 0.07, "bader_charge_e": -0.66, "gap_on_a_mesh_that_misses_the_band_edges_eV": 2.72}}, {"height_ang": 3.57, "segregation_energy_eV": {"r2SCAN": 0.276}, "r2SCAN": {"without_the_guest": {"stacking": "cubic", "neighbours_ang": "3 Ga at 1.948, 1 Ga at 1.953", "bader_charge_e": -1.66}, "neighbours_ang": "4 Ga at 2.425", "move_off_the_site_ang": 0.05, "bader_charge_e": -0.67, "gap_on_a_mesh_that_misses_the_band_edges_eV": 2.62}}, {"height_ang": -4.21, "segregation_energy_eV": {"r2SCAN": -0.048, "HSE06": -0.063, "PBEsol": -0.027}, "r2SCAN": {"without_the_guest": {"stacking": "hexagonal", "neighbours_ang": "3 Ga at 1.946, 1 Ga at 1.952", "bader_charge_e": -1.66}, "neighbours_ang": "3 Ga at 2.422, 1 Ga at 2.459", "move_off_the_site_ang": 0.06, "bader_charge_e": -0.67, "gap_on_a_mesh_that_misses_the_band_edges_eV": 2.78}}, {"height_ang": -11.99, "segregation_energy_eV": {"r2SCAN": 0.0}, "r2SCAN": {"without_the_guest": {"stacking": "hexagonal", "neighbours_ang": "4 Ga at 1.948", "bader_charge_e": -1.67}, "neighbours_ang": "3 Ga at 2.427, 1 Ga at 2.454", "move_off_the_site_ang": 0.09, "bader_charge_e": -0.68, "gap_on_a_mesh_that_misses_the_band_edges_eV": 2.87}}, {"height_ang": 13.94, "role": "the reference", "stands_at_eV": 0.287, "r2SCAN": {"without_the_guest": {"stacking": "hexagonal", "neighbours_ang": "4 Ga at 1.948", "bader_charge_e": -1.67}, "neighbours_ang": "3 Ga at 2.427, 1 Ga at 2.454", "move_off_the_site_ang": 0.09, "bader_charge_e": -0.68, "gap_on_a_mesh_that_misses_the_band_edges_eV": 2.8}}], "clean_fault_r2SCAN": {"energy_mJ_per_m2": 78.7, "expansion_along_the_normal_ang": 0.013, "volume_for_each_site_ang3": 11.38}, "perfect_crystal_r2SCAN": {"space_group": "P6_3mc (186)", "unstrained_cell_to_which_the_indices_refer": {"a_ang": 3.184, "b_ang": 3.184, "c_ang": 5.184, "alpha": 90.0, "beta": 90.0, "gamma": 120.0}, "bulk_modulus_at_fixed_shape_and_sites_GPa": 197, "unstrained_gap_eV": 2.37}, "structures_r2SCAN": {"about": "The atoms are those nearest the guest, in Å from it, with z along the fault's normal.", "cell_ang": [[9.551, -5.514, 0.0], [0.0, 11.029, 0.0], [0.0, 0.0, 28.526]], "at_a_height_of_0.98_ang": ["Te 0.000 0.000 0.000", "Ga 1.967 1.135 0.834", "Ga 0.000 -2.271 0.834", "Ga -1.967 1.135 0.834", "Ga 0.000 0.000 -2.434", "N 1.649 2.844 0.024", "N 3.287 0.006 0.024", "N 1.638 -2.850 0.024", "N -1.649 2.844 0.024", "N -1.638 -2.850 0.024", "N -3.288 0.006 0.024", "N -1.648 -0.951 -2.682", "N 0.000 1.903 -2.682", "N 1.648 -0.951 -2.682", "N 1.650 0.953 2.721", "N 0.000 -1.906 2.721", "N -1.651 0.953 2.721"], "at_the_reference": ["Te 0.000 0.000 0.000", "Ga -1.954 1.128 0.892", "Ga 0.000 -2.257 0.892", "Ga 1.954 1.128 0.892", "Ga 0.000 0.000 -2.454", "N -1.656 0.956 -2.637", "N 0.000 -1.912 -2.637", "N 1.655 0.956 -2.637", "N 1.654 2.838 0.082", "N 3.285 0.013 0.082", "N -1.631 -2.851 0.082", "N 1.631 -2.851 0.082", "N -3.285 0.013 0.082", "N -1.654 2.838 0.082", "Ga 0.000 0.000 3.317", "N -1.645 0.949 2.773", "N 0.000 -1.899 2.773", "N 1.645 0.949 2.773"]}, "run_times": ["r²SCAN relaxation of the perfect crystal, in the DFT code (4 atoms): 12 s on 8 vCPUs (AMD EPYC).", "r²SCAN relaxation of a fault, with single points of it and of the perfect crystal, in the DFT code, 2 runs (22 to 42 atoms): 70 to 102 s each on 16 vCPUs (AMD EPYC).", "a search of a guest's sites and forms on the learned potential PET-MAD (264 atoms): 250 s on 16 vCPUs (Intel Xeon).", "r²SCAN runs of the wide cell without a guest, in the DFT code, 2 runs (264 atoms): 61 to 280 s each on 16 vCPUs (AMD EPYC, Intel Xeon).", "r²SCAN relaxation and single point of a guest at one site, in the DFT code, 6 runs (264 atoms): 651 to 1,041 s each on 16 vCPUs (AMD EPYC, Intel Xeon).", "HSE06 single points on r²SCAN's structures, in the DFT code (264 atoms): 134 s on one H100.", "PBEsol search for the perfect crystal's volume, in the DFT code (4 atoms): 4 s on 8 vCPUs (AMD EPYC).", "PBEsol single points on r²SCAN's structures, in the DFT code, 4 runs (264 atoms): 329 to 459 s each on 16 vCPUs (AMD EPYC 9755, Intel Xeon, Intel Xeon 6975P-C)."]}